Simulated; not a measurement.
{"property": "local vibrational modes of a defect", "host": "zinc-blende AlAs", "formula": "AlAs", "defect": "Te on a site of As paired with an interstitial H", "symbol": "Te_As–H_i", "charge": "0", "space_group_of_the_host": "F-43m", "series": ["Local modes of an interstitial H paired with another defect, in zinc-blende AlAs", "Local modes of Te_As–H_i in zinc-blende AlAs, by charge", "Local modes of Te_As–H_i(0) across hosts"], "method": "Every value is calculated by DFT, and not measured, in the plane-wave PAW program VASP 6.6.1, and is in the meta-GGA r²SCAN unless it's under another method's name. The cell has 64 sites, on the lattice of r²SCAN in our DFT code, with a shifted 2×2×2 k-mesh, a cutoff of 500 eV and the PAW files Al, As_GW, H_GW and Te_GW. Each run began with a rough one in PBEsol. The form and spin that it starts from were the lowest at this charge in HSE06, in a search of many sites, shapes and spins in our DFT code, on an earlier build, in which this charge is stable for some Fermi levels. That leaves out states whose carrier spreads into the host's bands. Such a search misses a lower form in about 4% of cases. r²SCAN relaxed that start, and moved the light atom (H#1) by ±0.02 Å along three axes. The other force constants began as the perfect supercell's in r²SCAN, with guessed springs for new bonds. Those that a local mode needs were then calculated, by further moves along it, until at least 95% of it lay along calculated moves. That analysis is by our own code. To compare methods, r²SCAN, the screened hybrid HSE06 and the GGAs PBEsol and RPBE were each set to relax the defect in a cell of 64 sites with one k-point, and to move it there along the highest of those modes, up to three (only the highest of a degenerate set), allowing for a small change in their shape. All keep that one lattice. Each method's own would change its values. A stretch's anharmonic levels solve Schrödinger's equation on r²SCAN's curve along that mode alone. That leaves out its coupling to bends, rotation and the neighbours' own motion, which matters most for H between two atoms or in a strong hydrogen bond. There is no dispersion term, spin–orbit coupling, temperature or zero-point expansion of the lattice.", "lab_check": "For modes of H, r²SCAN passed a check against 43 measured lines, mostly stretches, in Si, Ge, III–V and II–VI compounds and oxides. Taking the anharmonic fundamental where one is given, it was 3.3% off on average and 12% at worst, and its changes between defects in one host were 15% off, with the right sign in all 61 that were over 3%. Ten of those stretches have only a harmonic value, which was 5% too high on average. With the same anharmonic shifts, HSE06 was about 4% off (mostly too high), PBEsol 6% (mostly too low) and RPBE 3%. Over both H and heavier atoms, 45 isotope shifts were 4.6% off. Most of the measured lines were read in abstracts, reviews and tables, and no mode in a gap of the host's bands was among them.", "known_error": "No larger cell was tried in this host. In silicon, a cell of this size with this k-mesh mostly gave wavenumbers up to 3% lower than one of 216 sites, and another structure for H beside Pt or Ag. Harder PAW files at 950 eV changed 115 defects' modes by 0.5% on average and 7% at most. Moving every atom changed three defects' by at most 0.2%. A mode near a band's edge can count as local in one cell and not in another, and one can be missed if it's weakly localised, above all in a gap, or if it lies mostly on a displaced neighbour. Under 1,000 cm⁻¹ HSE06's values, which come from its forces, are now and then rough. ", "definitions": "A local mode here lies outside the perfect crystal's phonon bands (over 1% above their top, or in a gap and 2.5% clear of them), and has at least 30% of its kinetic energy on the light atoms and their neighbours. The defect's other atoms may have modes of their own, which are given apart, and only where they were calculated and lie over 2% above the bands. The point group is that of the atoms within about 3 Å of the defect, to 0.05 Å. Modes that it makes degenerate are given as one, at their mean, since the cell's shape and its k-points can split them, and can lower the point group too. Wavenumbers are harmonic unless they're called anharmonic, and are for each element's commonest isotope. Whether a mode shows in infrared absorption or Raman scattering isn't calculated. A light atom's force constants and own wavenumbers are with every other atom held, along its three principal axes, and aren't lines of a spectrum. Its quartiles are those of the wavenumbers among which its kinetic energy along that axis is shared once all atoms move. Inside the host's bands these are rough, since they rest mostly on the perfect crystal's force constants, and are no sharp lines. A small v is a vacancy.", "structure_in_r²SCAN": {"shape": "One Te lies on a 4-fold site of As, with 4 Al at 2.65 to 3.11 Å. One H lies between the sites, with 1 Al at 1.67 Å. Those two atoms are 4.78 Å apart.", "point_group": "C3v", "atoms_Å": {"H#1": "0.000 0.000 0.000", "Al#2": "-0.965 0.965 -0.965", "Te#3": "-2.763 2.762 -2.761"}, "largest_force_left_eV/Å": 0.008}, "electrons_in_r²SCAN": {"net_spin_μB": 0, "least_gap_within_one_spin_at_the_k_point_eV": 2.43, "energies_of_other_net_spins_above_it_unrelaxed_with_64_sites_and_one_k_point_eV": {"2 μB": 2.37}}, "top_of_the_host's_phonon_bands_in_r²SCAN": "404 cm⁻¹, from the force constants of a perfect cell of 216 sites. Those lack the long-range field of the longest longitudinal optical waves, which may lie higher, or in a gap. Without that field a gap among the optical bands can also close, and a mode in it then isn't listed.", "local_modes": [{"r²SCAN_wavenumber_cm⁻¹": 1555, "degeneracy": 1, "lies": "285% above the host's phonon bands", "motion": "It mainly stretches Al#2–H#1.", "shares_of_its_kinetic_energy": {"H#1": 0.98, "Al#2": 0.02}, "moves_for_a_longest_of_1": {"H#1": "0.58 -0.58 0.58"}, "changes_of_bonds_with_those_moves": {"H#1–Al#2": 1.03}, "direction_of_H#1's_move": "0° from a ⟨111⟩ direction", "isotopes_in_r²SCAN": [{"change": "D in place of H at H#1", "wavenumber_cm⁻¹": 1113, "shift_cm⁻¹": -442.8, "ratio_of_H's_to_D's": 1.398}], "anharmonic_in_r²SCAN": {"fundamental_cm⁻¹": 1505, "change_from_the_harmonic_%": -3.2, "first_overtone_cm⁻¹": 2966, "fundamental_with_D_cm⁻¹": 1086, "ratio_of_H's_to_D's": 1.386, "change_in_Al#2–H#1_in_Å_and_energy_in_eV": ["-0.380 1.127", "-0.190 0.208", "0.000 0.000", "0.190 0.121", "0.380 0.392", "0.569 0.732"], "notes": ["Of the terms that are left out, the neighbours' giving way to its mean pull would by itself lower it by roughly 3%."]}, "by_method_with_64_sites_and_one_k_point_cm⁻¹": {"r²SCAN": 1548, "HSE06": 1536, "PBEsol": 1433, "RPBE": 1474}, "methods'_range_as_%_of_their_mean": 7.7}, {"r²SCAN_wavenumber_cm⁻¹": 739, "degeneracy": 2, "split_in_this_cell_into_cm⁻¹": [740, 738], "lies": "83% above the host's phonon bands", "motion": "H#1 moves across its bond to Al#2: a bend, or wag.", "shares_of_its_kinetic_energy": {"H#1": 0.96}, "isotopes_in_r²SCAN": [{"change": "D in place of H at H#1", "wavenumber_cm⁻¹": 534, "shift_cm⁻¹": -204.8, "ratio_of_H's_to_D's": 1.384}], "by_method_with_64_sites_and_one_k_point_cm⁻¹": {"r²SCAN": 760, "HSE06": 770, "PBEsol": 730, "RPBE": 724}, "methods'_range_as_%_of_their_mean": 6.1}], "light_atoms_in_r²SCAN": [{"atom": "H#1", "neighbours_Å": {"Al#2": 1.671}, "principal_axes": [{"axis": "-0.58 0.58 -0.58", "force_constant_eV/Å²": 8.77, "own_wavenumber_cm⁻¹": 1538, "quartiles_cm⁻¹": [1560, 1560, 1560]}, {"axis": "0.08 0.75 0.66", "force_constant_eV/Å²": 1.96, "own_wavenumber_cm⁻¹": 727, "quartiles_cm⁻¹": [740, 740, 740]}, {"axis": "0.81 0.33 -0.48", "force_constant_eV/Å²": 1.95, "own_wavenumber_cm⁻¹": 726, "quartiles_cm⁻¹": [740, 740, 740]}], "harmonic_zero_point_energy_saved_by_D_meV": 54}], "bonds_by_method_with_64_sites_and_one_k_point_Å": {"H#1–Al#2": {"r²SCAN": 1.67, "HSE06": 1.677, "PBEsol": 1.707, "RPBE": 1.692}}, "host_crystal": {"primitive_cell_Å": ["2.8394 -2.8394 0.0000", "-2.8394 0.0000 -2.8393", "2.8394 2.8394 0.0000"], "supercell_matrices": {"64 sites": [[-2, -4, -2], [-2, 0, 2], [-2, 0, -2]]}}, "run_times": ["r²SCAN relaxation, force constants and local modes, in VASP, in the small cell, on a 2×2×2 k-mesh (65 atoms): 2,525 s on 32 vCPUs (Intel Xeon).", "r²SCAN relaxation and displacements, in VASP, in the small cell (65 atoms): 481 s on 16 vCPUs (AMD EPYC).", "HSE06 relaxation and displacements, in VASP, in the small cell (65 atoms): 544 s on 32 vCPUs (AMD EPYC).", "PBEsol relaxation and displacements, in VASP, in the small cell (65 atoms): 111 s on 16 vCPUs (AMD EPYC).", "RPBE relaxation and displacements, in VASP, in the small cell (65 atoms): 164 s on 16 vCPUs (AMD EPYC).", "r²SCAN single point at another spin, in VASP, in the small cell (65 atoms): 95 s on 16 vCPUs (AMD EPYC)."]}